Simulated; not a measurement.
{"series": "Selective deposition: each precursor on a layer of C₆H₆ [benzene] on bare Mo(110)", "what_changes": "the precursor", "about": "These values are gathered from the members' own records, and the series may have further members that aren't given here. A pair of members is compared in the methods that have both. The methods disagree on it if two put it in opposite orders, each by more than any stated margin, and it's otherwise too close to tell if one is within that margin. Signs are counted likewise. A percentage is null where the mean size is within the margin. Agreement between methods doesn't show that they're right.", "quantities": [{"quantity": "the whole precursor's adsorption energy on the full layer, in eV", "methods_and_checks": ["Plane-wave PAW DFT on slabs in the DFT code. Learned potentials proposed the structures, r²SCAN+rVV10 converged them, and any other method is a single point on those. Energies have no zero-point terms. Each member has the fastest of its searched reactions, by transition-state theory at 250 °C and 10 Pa, so the sort can change along the series. A product can fall back until its by-product leaves, or until a further step uses it up, which is assumed to take a second. An H atom that splits off an arriving molecule on a metal is assumed not to return. The layer is one packing in a small periodic cell, on an ideal slab, and a missing molecule repeats in every cell. A real layer has a range of gaps, and boundaries and dirt, and can spread aside to make room. A co-reactant can also change it, as by hydrolysing a silane's remaining ligands. So these numbers don't say whether a real film grows. No barrier in a layer has been checked against a measurement. Forty cases on layers were searched again, from another seed and with twice the effort. In r²SCAN+rVV10, 76 bound states moved by 0.06 eV on average (5% of the binding), and three were lower by 0.2 to 0.9 eV. 126 reactions' tops moved by 0.15 eV (13% of their mean distance from the gas's level): 12 were lower by 0.2 to 1.3 eV, and 14 higher by 0.2 to 1.0. So the fastest rate at 250 °C moved over a hundredfold on 17 of 75 faces. Both searches share their potentials and their rules for sites, and can miss the same path. These are calculated steps on ideal slabs, and no forecast of whether or where a film grows, even where the methods agree. A rule that we built on such steps called 22 of 50 published cases of selective deposition rightly (44%), where always saying “no selectivity” gets 25."], "members": [{"member": "MoCl₅ [molybdenum pentachloride]", "note": "It's held by a transfer of charge, with no bond, and so this depends on its coverage.", "r²SCAN+rVV10": -1.92, "rev-vdW-DF2": -1.45, "optB88-vdW": -1.67}, {"member": "MoO₂Cl₂ [dichlorodioxomolybdenum]", "note": "It binds more strongly beyond a barrier to its entry.", "r²SCAN+rVV10": -1.63, "rev-vdW-DF2": -1.34, "optB88-vdW": -1.47}]}, {"quantity": "the energy of the fastest reaction's top on the full layer, from the reactants, in eV", "methods_and_checks": ["Plane-wave PAW DFT on slabs in the DFT code. Learned potentials proposed the structures, r²SCAN+rVV10 converged them, and any other method is a single point on those. Energies have no zero-point terms. Each member has the fastest of its searched reactions, by transition-state theory at 250 °C and 10 Pa, so the sort can change along the series. A product can fall back until its by-product leaves, or until a further step uses it up, which is assumed to take a second. An H atom that splits off an arriving molecule on a metal is assumed not to return. The layer is one packing in a small periodic cell, on an ideal slab, and a missing molecule repeats in every cell. A real layer has a range of gaps, and boundaries and dirt, and can spread aside to make room. A co-reactant can also change it, as by hydrolysing a silane's remaining ligands. So these numbers don't say whether a real film grows. No barrier in a layer has been checked against a measurement. Forty cases on layers were searched again, from another seed and with twice the effort. In r²SCAN+rVV10, 76 bound states moved by 0.06 eV on average (5% of the binding), and three were lower by 0.2 to 0.9 eV. 126 reactions' tops moved by 0.15 eV (13% of their mean distance from the gas's level): 12 were lower by 0.2 to 1.3 eV, and 14 higher by 0.2 to 1.0. So the fastest rate at 250 °C moved over a hundredfold on 17 of 75 faces. Both searches share their potentials and their rules for sites, and can miss the same path. These are calculated steps on ideal slabs, and no forecast of whether or where a film grows, even where the methods agree. A rule that we built on such steps called 22 of 50 published cases of selective deposition rightly (44%), where always saying “no selectivity” gets 25."], "members": [{"member": "MoCl₅ [molybdenum pentachloride]", "note": "MoCl₅ → MoCl₄* + Cl*, where the product has changes beyond this equation (1 more Cl parted from the Mo). It's taken to have no barrier, which DFT didn't test. Somewhere on its path inhibitors have moved across the face, with no barrier calculated for that. Somewhere on its path other bonds changed too, or an inhibitor was pushed up."}, {"member": "MoO₂Cl₂ [dichlorodioxomolybdenum]", "note": "MoO₂Cl₂ → MoO₂Cl* + Cl*. Its top is a constrained structure, and no saddle. Somewhere on its path inhibitors have moved across the face, with no barrier calculated for that.", "r²SCAN+rVV10": -0.98, "rev-vdW-DF2": -0.67, "optB88-vdW": -0.93}]}, {"quantity": "the whole precursor's adsorption energy on the layer with one molecule missing, in eV", "methods_and_checks": ["Plane-wave PAW DFT on slabs in the DFT code. Learned potentials proposed the structures, r²SCAN+rVV10 converged them, and any other method is a single point on those. Energies have no zero-point terms. Each member has the fastest of its searched reactions, by transition-state theory at 250 °C and 10 Pa, so the sort can change along the series. A product can fall back until its by-product leaves, or until a further step uses it up, which is assumed to take a second. An H atom that splits off an arriving molecule on a metal is assumed not to return. The layer is one packing in a small periodic cell, on an ideal slab, and a missing molecule repeats in every cell. A real layer has a range of gaps, and boundaries and dirt, and can spread aside to make room. A co-reactant can also change it, as by hydrolysing a silane's remaining ligands. So these numbers don't say whether a real film grows. No barrier in a layer has been checked against a measurement. Forty cases on layers were searched again, from another seed and with twice the effort. In r²SCAN+rVV10, 76 bound states moved by 0.06 eV on average (5% of the binding), and three were lower by 0.2 to 0.9 eV. 126 reactions' tops moved by 0.15 eV (13% of their mean distance from the gas's level): 12 were lower by 0.2 to 1.3 eV, and 14 higher by 0.2 to 1.0. So the fastest rate at 250 °C moved over a hundredfold on 17 of 75 faces. Both searches share their potentials and their rules for sites, and can miss the same path. These are calculated steps on ideal slabs, and no forecast of whether or where a film grows, even where the methods agree. A rule that we built on such steps called 22 of 50 published cases of selective deposition rightly (44%), where always saying “no selectivity” gets 25."], "members": [{"member": "MoCl₅ [molybdenum pentachloride]", "r²SCAN+rVV10": -6.58, "rev-vdW-DF2": -6.01, "optB88-vdW": -5.97}, {"member": "MoO₂Cl₂ [dichlorodioxomolybdenum]", "r²SCAN+rVV10": -5.61, "rev-vdW-DF2": -5.06, "optB88-vdW": -5.08}]}]}